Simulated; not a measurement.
{"formula": "La4Si7", "space_group": "C222_1", "property": "Bader charges", "method": {"name": "r²SCAN, with Bader's analysis of the density", "program": "our DFT code", "known_error": "In our tests on over 100 crystals, our DFT code's and VASP's mean charges of an element differed by 0.01 e in the median, and by about 0.3 e at most, in perchlorates, where our DFT code's match a calculation with all the electrons."}, "notes": ["A Bader charge is not an oxidation state: in a salt it's usually smaller, and in an alloy it also counts how the atoms share the space.", "Our own script averages the atoms' charges, and gives any maximum of the density on a bond between two like atoms of a non-metal or metalloid to those atoms.", "Electrons between the atoms, as in an electride, count as an atom's unless the density has a maximum there."], "caution": "The crystal's structure or ground state is in some doubt; see the notes after the results.", "values": {"mean_charges_e": {"La": 1.42, "Si": -0.81}, "mean_basin_volumes_Å3": {"La": 22.9, "Si": 23.4}}, "structure": {"cell": {"a": 6.017, "b": 14.104, "c": 12.025}, "sites": [["La", "4a", 0.0204, 0, 0], ["La", "4b", 0, 0.4972, 0.25], ["La", "8c", 0.2362, 0.2503, 0.3737], ["Si", "4b", 0, 0.9207, 0.25], ["Si", "8c", 0.0243, 0.4154, 0.9971], ["Si", "8c", 0.2304, 0.1684, 0.626], ["Si", "8c", 0.2426, 0.3352, 0.6243]], "relaxed_in": "r²SCAN", "starting_structure": "a guess, made by putting other elements into another crystal's structure, and relaxing or resizing it with learned potentials"}, "ground_state": {"method": "r²SCAN", "program": "our DFT code", "energy_above_hull_meV_per_atom": 2, "magnetic_order": "none"}, "notes_on_the_results": {"notes": ["The remaining notes are on the crystal's structure and ground state.", "Only estimates put some other structures of this formula higher, so one may still be lower. They rest partly on a stored DFT result in ABINIT's r²SCAN, shifted by a fit to the scale of our DFT code's r²SCAN, and partly on a structure that a learned potential relaxed, and DFT didn't."]}, "run_times": {"this_property": ["Our DFT code, r²SCAN single point with Bader charges (22 atoms, 192 k-points): 32 s on 16 vCPUs (AMD EPYC)."]}}